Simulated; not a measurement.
{"formula": "Ga7S10", "space_group": "R32", "property": "Bader charges", "method": {"name": "r²SCAN, with Bader's analysis of the density", "program": "our DFT code", "known_error": "In our tests on over 100 crystals, our DFT code's and VASP's mean charges of an element differed by 0.01 e in the median, and by about 0.3 e at most, in perchlorates, where our DFT code's match a calculation with all the electrons."}, "notes": ["Sites are numbered by element in the order of the structure's list, and are given only where an element's atoms differ by 0.05 e or more.", "A Bader charge is not an oxidation state: in a salt it's usually smaller, and in an alloy it also counts how the atoms share the space.", "Our own script averages the atoms' charges, and gives any maximum of the density on a bond between two like atoms of a non-metal or metalloid to those atoms.", "The remaining notes are on the crystal's structure and ground state.", "The gap in r²SCAN is typically 20 to 30% too narrow, by our tests."], "structure": {"cell": {"a": 12.852, "c": 16.15}, "sites": [["Ga", "6c", 0, 0, 0.0759], ["Ga", "18f", 0.0073, 0.4177, 0.7498], ["Ga", "18f", 0.0781, 0.1937, 0.2732], ["S", "6c", 0, 0, 0.3257], ["S", "9d", 0.5796, 0, 0], ["S", "9e", 0.1835, 0, 0.5], ["S", "18f", 0.0322, 0.4632, 0.3889], ["S", "18f", 0.0638, 0.8754, 0.1338]], "relaxed_in": "r²SCAN", "starting_structure": "a guess, made by putting other elements into another crystal's structure, and relaxing or resizing it with learned potentials"}, "values": {"mean_charges_e": {"Ga": 1.25, "S": -0.88}, "charges_of_unlike_sites_e": {"Ga1": 0.92, "Ga2": 1.3, "Ga3": 1.31, "S1": -0.88, "S2": -0.85, "S3": -0.84, "S4": -0.89, "S5": -0.89}, "mean_basin_volumes_Å3": {"Ga": 12.7, "S": 29.4}}, "ground_state": {"method": "r²SCAN", "program": "our DFT code", "energy_above_hull_meV_per_atom": 5, "magnetic_order": "none"}, "run_times": {"this_property": ["Our DFT code, r²SCAN single point with Bader charges (34 atoms, 54 k-points): 33 s on 16 vCPUs (AMD EPYC)."]}}